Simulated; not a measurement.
{"material": "P-3m1 Ge₂Sb₂Te₅(0001) on C2/c GdNbO₄(010)", "family": "junctions of semiconductors and insulators", "design": {"substrate": "GdNbO4", "film": "Ge2Sb2Te5", "fit": 1}, "method": "One abrupt interface between two stoichiometric slabs in vacuum, at 0 K, with the film strained to the substrate. Indices are on the axes of each space group's standard setting. Each crystal was relaxed beforehand in r²SCAN+rVV10 in VASP. The learned potential PET-MAD ranked its faces and endings, and with D3 chose the arrangement, and but for magnetic metals and some other magnets set the film's thinning and inner displacements and each slab's far face, which DFT holds as they are. r²SCAN+rVV10 in our DFT code (PAW, 480 eV, dipole correction) relaxed up to 6 Å on each side of the interface, and the same atoms of each slab alone, for up to three pairs of endings. The values are those of the pair with the highest work of separation less the cost of its two cuts, which is the potential's less what the bare slabs gain in DFT. Band edges are those of the unstrained bulk crystals in HSE06, plus any spin–orbit shift from r²SCAN in VASP, lined up by the atoms' potentials in each slab's middle, and followed to the interface along any field there.", "check_against_measurements": {"summary": "The valence offsets were compared with published measurements on 103 pairs, whatever face was measured, and the conduction offsets on 40, many of them derived from measured gaps. They were 0.91 and 0.93 eV off (root mean square). Half of the valence offsets were within 0.38 eV, but 19 missed by over 1 eV, and the worst by 3.9 eV. Sorted afterwards, those with a face that is said to be made neutral by a partly filled plane, or with a warning of a field, did no better than predicting no change, and those with a gap of over 6 eV were about 1.2 eV off. The work and the dipole are unchecked. About a fifth of the library was added after this comparison: most of its magnets, ordered alloys and semimetals, every crystal of over 24 atoms, and those with Pr, Nd or a noble gas.", "properties": {"valence offset": {"bar": "missed, with a mean error in a change of 0.92 eV, against a bar of 0.35 and 1.76 for predicting no change", "least_change_taken_as_resolved": "0.95 eV"}, "conduction offset": {"bar": "missed, with a mean error in a change of 0.70 eV, against a bar of 0.35 and 1.42 for predicting no change", "least_change_taken_as_resolved": "0.95 eV"}}}, "known_limit": "Where our DFT code holds a lanthanide's 4f shell in the core, it uses pslibrary's PAW files with an added f projector. That projector was set by agreement with VASP, so a repeat in VASP isn't wholly independent.", "warnings": ["Spin–orbit coupling may close or invert Ge₂Sb₂Te₅'s gap, which these edges don't allow for, so they may be out by a few tenths of an eV.", "The 4f electrons of Gd are held in the core, as for a trivalent atom, by pslibrary's PAW files with an added f projector that was set by agreement with VASP.", "Ge₂Sb₂Te₅ is a small ordered cell, which stands for a crystal whose mixed atoms are usually disordered. Its gap and band edges may differ from a random one's by a few tenths of an eV.", "Nothing tests how far the two crystals would react in time, or whether this interface could be grown. Other faces, endings or oxygen contents can give very different values."], "substrate": {"formula": "GdNbO4", "space_group": "C2/c", "lattice_lengths_A": [7.089, 11.015, 5.095], "face": "(010)", "cells_in_the_ending": 1, "outer_planes_before_relaxing": "O₂, GdNb at 1.0 Å, O₂ at 2.0 Å, O₂ at 2.7 Å", "on_the_relaxed_bare_face": "each element's outermost atom lies at a depth of 0.0 Å for O, 1.0 Å for Gd and 1.1 Å for Nb", "hse06_gap_eV": 5.19, "r2scan_rvv10_gap_without_spin_orbit_coupling_eV": 4.12, "spin_orbit_coupling_included": true, "bare_ionisation_energy_eV": 8.29, "bare_electron_affinity_eV": 3.11}, "film": {"formula": "Ge2Sb2Te5", "space_group": "P-3m1", "lattice_lengths_A": [4.243, 4.243, 17.33], "face": "(0001)", "cells_in_the_ending": 1, "outer_planes_before_relaxing": "Te, Sb at 1.7 Å", "on_the_relaxed_bare_face": "each element's outermost atom lies at a depth of 0.0 Å for Te, 1.7 Å for Sb and 5.3 Å for Ge", "note": "The lattice lengths are the unstrained crystal's, and the bare levels the strained film's.", "hse06_gap_eV": 0.33, "r2scan_rvv10_gap_without_spin_orbit_coupling_eV": 0.37, "spin_orbit_coupling_included": true, "bare_ionisation_energy_eV": 4.83, "bare_electron_affinity_eV": 4.5}, "fit": "5 cells of Ge₂Sb₂Te₅(0001) on 3 of GdNbO₄(010), with [1-100] along [102], in 81.2 Å² and 234 atoms; the film is strained by +5.0% and −0.9% in the plane and −1.8% along its normal", "values": {"valence_offset_eV": 3.28, "conduction_offset_eV": -1.58, "work_of_separation_J_per_m2": 0.35, "shortest_distance_across_A": 3.14, "interface_dipole_eV": -0.19, "alignment": "straddling (type I), with the lower conduction edge in Ge₂Sb₂Te₅ and the higher valence edge in Ge₂Sb₂Te₅"}, "standard_errors": {}, "definitions": {"valence_offset_eV": "The film's valence edge less the substrate's.", "conduction_offset_eV": "The film's conduction edge less the substrate's.", "work_of_separation_J_per_m2": "The energy to part the interface into two relaxed slabs, with the film still strained.", "shortest_distance_across_A": "The shortest distance between an atom of the substrate and one of the film.", "interface_dipole_eV": "How far joining raises the film's levels against the substrate's, from where a common vacuum level puts them."}, "search": ["the learned potential PET-MAD, with D3's dispersion, relaxed 32 placings, and has a work of separation of 0.34 J/m² for this one", "GdNbO₄ ends, before relaxing and in one cell of its face, in O₂, GdNb at 1.0 Å, O₂ at 2.0 Å, O₂ at 2.7 Å", "Ge₂Sb₂Te₅ ends, before relaxing and in one cell of its face, in Te, Sb at 1.7 Å", "the potential has no spin, and was given Y in place of Gd"], "other_endings": [], "bonding": "shortest distance across 3.14 Å (Te–O, the film's atom first); contacts within 1.17 times their covalent radii and 0.7 Å of both atoms' shortest: Te–Gd 2.5 per nm² at 3.83–3.85 Å", "structure": {"cell_A": [[5.493, 5.31, 0.0], [-9.792, 5.31, 0.0], [0.0, 0.0, 69.12]], "symbols": "O O Gd Nb O O O O Nb Gd O O O O Gd Nb O O O O Nb Gd O O O O Gd Nb O O O O Nb Gd O O O O Gd Nb O O O O Nb Gd O O O O Gd Nb O O O O Nb Gd O O O O Gd Nb O O O O Nb Gd O O O O Gd Nb O O O O Nb Gd O O O O Gd Nb O O O O Nb Gd O O O O Gd Nb O O O O Nb Gd O O O O Gd Nb O O O O Nb Gd O O O O Gd Nb O O O O Nb Gd O O O O Gd Nb O O O O Nb Gd O O Te Sb Te Ge Te Ge Te Sb Te Te Sb Te Ge Te Ge Te Sb Te Te Sb Te Ge Te Ge Te Sb Te Te Sb Te Ge Te Ge Te Sb Te Te Sb Te Ge Te Ge Te Sb Te Te Sb Te Ge Te Ge Te Sb Te Te Sb Te Ge Te Ge Te Sb Te Te Sb Te Ge Te Ge Te Sb Te Te Sb Te Ge Te Ge Te Sb Te Te Sb Te Ge Te Ge Te Sb Te", "substrate_atoms": 144, "positions_from_the_learned_potential_A": [[-4.95, 4.22, 7.32], [-1.89, 6.41, 7.31], [-3.22, 7.97, 8.3], [-0.88, 5.31, 8.36], [-7.19, 4.04, 9.18], [0.35, 6.58, 9.18], [-2.25, 6.63, 9.99], [-4.19, 9.3, 9.99], [-3.42, 5.31, 10.76], [-0.68, 7.97, 11.01], [-4.64, 6.16, 11.88], [-7.3, 4.46, 11.88], [-2.03, 7.12, 12.76], [-4.42, 8.81, 12.76], [-5.97, 5.31, 13.65], [-3.22, 7.96, 13.9], [-4.38, 6.67, 14.72], [-2.07, 9.26, 14.72], [-5.02, 3.95, 15.42], [-1.83, 6.67, 15.42], [-0.68, 7.96, 16.24], [-3.42, 5.31, 16.49], [-1.87, 8.81, 17.39], [0.52, 7.12, 17.39], [-4.78, 4.47, 18.26], [-2.07, 6.15, 18.26], [-3.22, 7.96, 19.16], [-0.88, 5.31, 19.4], [-7.12, 4.01, 20.23], [0.27, 6.61, 20.23], [-2.27, 6.61, 20.93], [-4.18, 9.32, 20.93], [-3.42, 5.31, 21.75], [-0.68, 7.96, 22.0], [-4.62, 6.15, 22.89], [-7.32, 4.47, 22.89], [-2.01, 7.12, 23.78], [-4.44, 8.81, 23.77], [-5.97, 5.31, 24.63], [-3.23, 7.96, 24.88], [-4.41, 6.65, 25.67], [-2.04, 9.27, 25.66], [-4.94, 3.95, 26.48], [-1.9, 6.67, 26.47], [-0.68, 7.96, 27.25], [-3.42, 5.3, 27.37], [-1.71, 9.02, 28.32], [0.35, 6.9, 28.33], [-4.55, 9.53, 7.32], [-6.99, 6.41, 7.31], [1.47, 2.66, 8.3], [-5.97, 5.31, 8.36], [3.0, 4.04, 9.18], [-4.74, 6.58, 9.18], [-7.35, 6.63, 9.99], [0.51, 3.99, 9.99], [-8.52, 5.31, 10.76], [-5.77, 7.97, 11.01], [0.06, 0.85, 11.88], [2.89, 4.46, 11.88], [-7.13, 7.12, 12.76], [0.28, 3.5, 12.76], [4.22, 5.31, 13.65], [1.47, 2.66, 13.9], [0.32, 1.36, 14.72], [2.62, 3.95, 14.72], [-4.62, 9.26, 15.42], [-6.92, 6.67, 15.42], [-5.77, 7.96, 16.24], [-8.52, 5.31, 16.49], [2.83, 3.5, 17.39], [-4.58, 7.12, 17.39], [-4.38, 9.78, 18.26], [-7.16, 6.15, 18.26], [1.47, 2.66, 19.16], [-5.97, 5.31, 19.4], [3.07, 4.01, 20.23], [-4.82, 6.61, 20.23], [-7.37, 6.61, 20.93], [0.52, 4.01, 20.93], [-8.52, 5.31, 21.75], [-5.77, 7.96, 22.0], [0.08, 0.84, 22.89], [2.87, 4.47, 22.89], [-7.1, 7.12, 23.79], [0.26, 3.5, 23.78], [4.22, 5.31, 24.62], [1.47, 2.66, 24.89], [0.29, 1.34, 25.67], [2.65, 3.96, 25.67], [-4.54, 9.24, 26.45], [-7.01, 6.68, 26.49], [-5.76, 7.96, 27.25], [-8.53, 5.29, 27.36], [3.04, 3.76, 28.33], [-4.74, 6.89, 28.33], [0.15, 4.22, 7.32], [3.2, 6.41, 7.31], [-3.62, 2.66, 8.3], [4.22, 5.31, 8.36], [-2.1, 4.04, 9.18], [-0.05, 1.27, 9.18], [2.84, 6.63, 9.99], [-4.59, 3.99, 9.99], [1.67, 5.31, 10.76], [-1.07, 2.66, 11.01], [0.45, 6.16, 11.88], [-2.21, 4.46, 11.88], [-2.43, 1.81, 12.76], [-4.82, 3.5, 12.76], [-0.88, 5.31, 13.65], [-3.62, 2.66, 13.9], [0.72, 6.67, 14.72], [-2.47, 3.95, 14.72], [0.08, 3.95, 15.42], [-2.23, 1.36, 15.42], [-1.07, 2.66, 16.24], [1.67, 5.31, 16.49], [-2.27, 3.5, 17.39], [0.12, 1.81, 17.39], [0.32, 4.47, 18.26], [3.03, 6.15, 18.26], [-3.62, 2.66, 19.16], [4.22, 5.31, 19.4], [-2.03, 4.01, 20.23], [-0.12, 1.3, 20.23], [2.82, 6.61, 20.93], [-4.57, 4.01, 20.93], [1.67, 5.31, 21.75], [-1.07, 2.66, 22.0], [0.48, 6.15, 22.89], [-2.23, 4.47, 22.89], [-2.41, 1.81, 23.77], [-4.84, 3.5, 23.78], [-0.88, 5.31, 24.63], [-3.62, 2.66, 24.88], [0.69, 6.66, 25.67], [-2.44, 3.96, 25.67], [0.16, 3.94, 26.49], [-2.31, 1.37, 26.44], [-1.08, 2.64, 27.24], [1.69, 5.32, 27.36], [-2.1, 3.71, 28.33], [-0.1, 1.53, 28.32], [3.57, 4.5, 61.81], [-5.72, 7.47, 60.13], [-4.01, 9.1, 58.15], [3.49, 4.74, 56.49], [-5.89, 7.33, 54.8], [-3.97, 9.34, 53.1], [3.39, 4.52, 51.44], [-5.87, 7.51, 49.45], [-4.1, 9.15, 47.78], [3.49, 4.54, 44.75], [-5.79, 7.5, 43.1], [-4.05, 9.11, 41.11], [3.49, 4.74, 39.47], [-5.89, 7.33, 37.77], [-3.97, 9.34, 36.07], [3.32, 4.52, 34.4], [-5.97, 7.51, 32.42], [-4.17, 9.26, 30.79], [0.75, 7.68, 61.81], [1.26, 5.35, 60.13], [-2.53, 1.67, 58.15], [-4.82, 2.62, 56.49], [1.08, 5.2, 54.8], [-2.49, 1.91, 53.1], [0.57, 7.71, 51.44], [1.11, 5.39, 49.45], [-2.62, 1.71, 47.78], [0.67, 7.73, 44.75], [1.18, 5.37, 43.1], [-2.57, 1.68, 41.11], [-4.82, 2.62, 39.47], [1.08, 5.2, 37.77], [-2.49, 1.91, 36.07], [0.54, 7.69, 34.44], [1.03, 5.36, 32.46], [-2.76, 1.63, 30.77], [-0.59, 3.43, 61.81], [-0.08, 1.1, 60.13], [1.63, 2.73, 58.15], [-0.67, 3.68, 56.49], [-0.25, 0.95, 54.8], [1.66, 2.97, 53.1], [-0.77, 3.46, 51.44], [-0.23, 1.14, 49.45], [1.54, 2.78, 47.78], [-0.66, 3.48, 44.75], [-0.16, 1.12, 43.1], [1.59, 2.74, 41.11], [-0.67, 3.68, 39.47], [-0.25, 0.95, 37.77], [1.66, 2.97, 36.07], [-0.8, 3.47, 34.48], [-0.34, 1.12, 32.44], [1.42, 2.75, 30.82], [-7.56, 5.56, 61.81], [-1.56, 8.54, 60.13], [-5.35, 4.86, 58.15], [-7.64, 5.8, 56.49], [-1.74, 8.39, 54.8], [-5.31, 5.09, 53.1], [-7.74, 5.58, 51.44], [-1.71, 8.57, 49.45], [-5.43, 4.9, 47.78], [-7.64, 5.6, 44.75], [-1.64, 8.56, 43.1], [-5.39, 4.86, 41.11], [-7.64, 5.8, 39.47], [-1.74, 8.39, 37.77], [-5.31, 5.09, 36.07], [-7.74, 5.62, 34.41], [-1.79, 8.55, 32.39], [-5.5, 4.92, 30.79], [-3.4, 6.62, 61.81], [-2.9, 4.29, 60.13], [-1.19, 5.92, 58.15], [-3.49, 6.86, 56.49], [-3.07, 4.14, 54.8], [-1.16, 6.16, 53.1], [-3.59, 6.65, 51.44], [-3.05, 4.32, 49.45], [-1.28, 5.96, 47.78], [-3.48, 6.66, 44.75], [-2.97, 4.31, 43.1], [-1.23, 5.92, 41.11], [-3.49, 6.86, 39.47], [-3.07, 4.14, 37.77], [-1.16, 6.16, 36.07], [-3.6, 6.62, 34.41], [-3.14, 4.36, 32.45], [-1.47, 5.99, 30.76]], "relaxed_positions_A": [[-4.95, 4.22, 7.32], [-1.89, 6.41, 7.31], [-3.22, 7.97, 8.3], [-0.88, 5.31, 8.36], [-7.19, 4.04, 9.18], [0.35, 6.58, 9.18], [-2.25, 6.63, 9.99], [-4.19, 9.3, 9.99], [-3.42, 5.31, 10.76], [-0.68, 7.97, 11.01], [-4.64, 6.16, 11.88], [-7.3, 4.46, 11.88], [-2.03, 7.12, 12.76], [-4.42, 8.81, 12.76], [-5.97, 5.31, 13.65], [-3.22, 7.96, 13.9], [-4.38, 6.67, 14.72], [-2.07, 9.26, 14.72], [-5.02, 3.95, 15.42], [-1.83, 6.67, 15.42], [-0.68, 7.96, 16.24], [-3.42, 5.31, 16.49], [-1.87, 8.81, 17.39], [0.52, 7.12, 17.39], [-4.78, 4.47, 18.26], [-2.07, 6.15, 18.26], [-3.22, 7.96, 19.16], [-0.88, 5.31, 19.4], [-7.12, 4.01, 20.23], [0.27, 6.61, 20.23], [-2.27, 6.61, 20.93], [-4.18, 9.32, 20.93], [-3.42, 5.31, 21.75], [-0.68, 7.96, 22.0], [-4.62, 6.15, 22.89], [-7.32, 4.47, 22.89], [-2.03, 7.12, 23.78], [-4.42, 8.81, 23.78], [-5.97, 5.31, 24.68], [-3.23, 7.96, 24.92], [-4.41, 6.66, 25.71], [-2.04, 9.26, 25.7], [-4.94, 3.95, 26.5], [-1.91, 6.67, 26.49], [-0.68, 7.97, 27.28], [-3.42, 5.31, 27.47], [-1.71, 9.0, 28.37], [0.33, 6.92, 28.38], [-4.55, 9.53, 7.32], [-6.99, 6.41, 7.31], [1.47, 2.66, 8.3], [-5.97, 5.31, 8.36], [3.0, 4.04, 9.18], [-4.74, 6.58, 9.18], [-7.35, 6.63, 9.99], [0.51, 3.99, 9.99], [-8.52, 5.31, 10.76], [-5.77, 7.97, 11.01], [0.06, 0.85, 11.88], [2.89, 4.46, 11.88], [-7.13, 7.12, 12.76], [0.28, 3.5, 12.76], [4.22, 5.31, 13.65], [1.47, 2.66, 13.9], [0.32, 1.36, 14.72], [2.62, 3.95, 14.72], [-4.62, 9.26, 15.42], [-6.92, 6.67, 15.42], [-5.77, 7.96, 16.24], [-8.52, 5.31, 16.49], [2.83, 3.5, 17.39], [-4.58, 7.12, 17.39], [-4.38, 9.78, 18.26], [-7.16, 6.15, 18.26], [1.47, 2.66, 19.16], [-5.97, 5.31, 19.4], [3.07, 4.01, 20.23], [-4.82, 6.61, 20.23], [-7.37, 6.61, 20.93], [0.52, 4.01, 20.93], [-8.52, 5.31, 21.75], [-5.77, 7.96, 22.0], [0.08, 0.84, 22.89], [2.87, 4.47, 22.89], [-7.12, 7.12, 23.8], [0.28, 3.5, 23.8], [4.22, 5.31, 24.67], [1.47, 2.66, 24.93], [0.29, 1.35, 25.7], [2.65, 3.96, 25.71], [-4.53, 9.24, 26.46], [-7.01, 6.68, 26.52], [-5.76, 7.97, 27.28], [-8.54, 5.3, 27.45], [3.06, 3.75, 28.38], [-4.75, 6.92, 28.38], [0.15, 4.22, 7.32], [3.2, 6.41, 7.31], [-3.62, 2.66, 8.3], [4.22, 5.31, 8.36], [-2.1, 4.04, 9.18], [-0.05, 1.27, 9.18], [2.84, 6.63, 9.99], [-4.59, 3.99, 9.99], [1.67, 5.31, 10.76], [-1.07, 2.66, 11.01], [0.45, 6.16, 11.88], [-2.21, 4.46, 11.88], [-2.43, 1.81, 12.76], [-4.82, 3.5, 12.76], [-0.88, 5.31, 13.65], [-3.62, 2.66, 13.9], [0.72, 6.67, 14.72], [-2.47, 3.95, 14.72], [0.08, 3.95, 15.42], [-2.23, 1.36, 15.42], [-1.07, 2.66, 16.24], [1.67, 5.31, 16.49], [-2.27, 3.5, 17.39], [0.12, 1.81, 17.39], [0.32, 4.47, 18.26], [3.03, 6.15, 18.26], [-3.62, 2.66, 19.16], [4.22, 5.31, 19.4], [-2.03, 4.01, 20.23], [-0.12, 1.3, 20.23], [2.82, 6.61, 20.93], [-4.57, 4.01, 20.93], [1.67, 5.31, 21.75], [-1.07, 2.66, 22.0], [0.48, 6.15, 22.89], [-2.23, 4.47, 22.89], [-2.43, 1.81, 23.77], [-4.82, 3.5, 23.79], [-0.88, 5.31, 24.68], [-3.62, 2.65, 24.92], [0.69, 6.67, 25.71], [-2.44, 3.96, 25.71], [0.17, 3.94, 26.52], [-2.32, 1.37, 26.46], [-1.09, 2.65, 27.28], [1.69, 5.33, 27.47], [-2.1, 3.68, 28.37], [-0.13, 1.54, 28.36], [3.57, 4.5, 61.89], [-5.72, 7.48, 60.22], [-4.01, 9.11, 58.24], [3.48, 4.75, 56.58], [-5.9, 7.33, 54.89], [-3.98, 9.35, 53.18], [3.38, 4.53, 51.53], [-5.87, 7.51, 49.54], [-4.1, 9.15, 47.86], [3.49, 4.54, 44.84], [-5.8, 7.5, 43.19], [-4.05, 9.12, 41.2], [3.48, 4.75, 39.56], [-5.9, 7.33, 37.86], [-3.98, 9.35, 36.16], [3.33, 4.5, 34.47], [-5.98, 7.55, 32.49], [-4.18, 9.22, 30.84], [0.75, 7.69, 61.89], [1.25, 5.36, 60.22], [-2.53, 1.68, 58.24], [-4.83, 2.62, 56.58], [1.08, 5.21, 54.89], [-2.5, 1.91, 53.18], [0.56, 7.71, 51.53], [1.1, 5.39, 49.54], [-2.62, 1.72, 47.86], [0.67, 7.73, 44.84], [1.18, 5.38, 43.19], [-2.57, 1.68, 41.2], [-4.83, 2.62, 39.56], [1.08, 5.21, 37.86], [-2.5, 1.91, 36.16], [0.54, 7.67, 34.49], [1.04, 5.38, 32.53], [-2.75, 1.61, 30.81], [-0.59, 3.44, 61.89], [-0.09, 1.11, 60.22], [1.62, 2.74, 58.24], [-0.67, 3.68, 56.58], [-0.26, 0.96, 54.89], [1.66, 2.98, 53.18], [-0.77, 3.46, 51.53], [-0.23, 1.14, 49.54], [1.54, 2.78, 47.86], [-0.67, 3.48, 44.84], [-0.16, 1.13, 43.19], [1.58, 2.74, 41.2], [-0.67, 3.68, 39.56], [-0.26, 0.96, 37.86], [1.66, 2.98, 36.16], [-0.8, 3.44, 34.54], [-0.34, 1.12, 32.48], [1.42, 2.73, 30.85], [-7.56, 5.56, 61.89], [-1.57, 8.54, 60.22], [-5.35, 4.86, 58.24], [-7.65, 5.81, 56.58], [-1.74, 8.39, 54.89], [-5.32, 5.1, 53.18], [-7.75, 5.59, 51.53], [-1.72, 8.58, 49.54], [-5.44, 4.91, 47.86], [-7.64, 5.61, 44.84], [-1.64, 8.56, 43.19], [-5.39, 4.87, 41.2], [-7.65, 5.81, 39.56], [-1.74, 8.39, 37.86], [-5.32, 5.1, 36.16], [-7.76, 5.57, 34.48], [-1.77, 8.57, 32.45], [-5.49, 4.9, 30.84], [-3.41, 6.62, 61.89], [-2.9, 4.29, 60.22], [-1.19, 5.92, 58.24], [-3.49, 6.87, 56.58], [-3.08, 4.15, 54.89], [-1.16, 6.16, 53.18], [-3.59, 6.65, 51.53], [-3.05, 4.33, 49.54], [-1.28, 5.97, 47.86], [-3.49, 6.67, 44.84], [-2.98, 4.31, 43.19], [-1.24, 5.93, 41.2], [-3.49, 6.87, 39.56], [-3.08, 4.15, 37.86], [-1.16, 6.16, 36.16], [-3.62, 6.62, 34.48], [-3.14, 4.38, 32.54], [-1.46, 5.97, 30.82]], "largest_force_eV_per_A": 0.057}, "run_times": ["structure search with the learned potential PET-MAD and D3 (234 atoms): 317 s on 16 vCPUs (Intel Xeon).", "r²SCAN+rVV10 potentials and edges of a bulk crystal in our DFT code (12 atoms): 18 s on 16 vCPUs (AMD EPYC).", "HSE06 band edges of a bulk crystal in our DFT code (12 atoms): 48 s on 16 vCPUs (AMD EPYC).", "r²SCAN+rVV10 potentials and edges of a bulk crystal in our DFT code (9 atoms): 9 s on 16 vCPUs (AMD EPYC).", "HSE06 band edges of a bulk crystal in our DFT code (9 atoms): 17 s on 16 vCPUs (AMD EPYC).", "r²SCAN+rVV10 relaxation of a slab in our DFT code, 4 runs (144 to 234 atoms): 373 to 7,944 s each on 16 vCPUs (AMD EPYC).", "r²SCAN+rVV10 single point of a slab in our DFT code (234 atoms): 1,351 s on 60 vCPUs (Intel Xeon).", "r²SCAN+rVV10 single point of a slab in our DFT code (144 atoms): 389 s on 16 vCPUs (Intel Xeon).", "r²SCAN+rVV10 relaxation of a slab in our DFT code (90 atoms): 57 s on 16 vCPUs (AMD EPYC).", "r²SCAN+rVV10 single point of a slab in our DFT code (90 atoms): 48 s on 16 vCPUs (AMD EPYC)."]}